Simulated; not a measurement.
{"formula": "Y4PBr6", "space_group": "Pbam", "property": "plasma frequency and Fermi velocity", "method": {"name": "r²SCAN+rVV10", "program": "The DFT code and BoltzTraP2 26.3.1", "known_error": "In our tests on 28 metals, its plasma frequencies missed the measured ones by 13% in the median and were mostly too high, most of all in the magnets Fe and FeSn, at 1.7 and 2.6 times the measured."}, "notes": ["BoltzTraP2 interpolated the bands from 6830 irreducible k-points. The sums over the Fermi surface are at 300 K, without spin–orbit coupling. The plasma frequency is Drude's, unscreened. All electrons are taken to have one mean free path λ, which isn't calculated. Correlations that make electrons heavier are left out."], "caution": "Some of these results are doubtful; see the notes after them.", "structure": {"cell": {"a": 12.931, "b": 13.697, "c": 3.985}, "sites": [["Y", "4g", 0.1202, 0.1563, 0], ["Y", "4h", 0.1144, 0.9215, 0.5], ["P", "2a", 0, 0, 0], ["Br", "4g", 0.2531, 0.8345, 0], ["Br", "4h", 0.0039, 0.2603, 0.5], ["Br", "4h", 0.2392, 0.5846, 0.5]], "relaxed_in": "r²SCAN+rVV10", "starting_structure": "a guess, made by putting other elements into another crystal's structure, and relaxing or resizing it with learned potentials"}, "values": {"plasma_frequency_eV": 1.31, "rms_fermi_velocity_1e5_m_per_s": 3.68, "resistivity_times_mean_free_path_1e-16_ohm_m2": 109, "lowest_plasma_frequency_eV": 0.3, "highest_plasma_frequency_eV": 2.24, "resistivity_times_mean_free_path_along_best_axis_1e-16_ohm_m2": 38.2, "resistivity_times_mean_free_path_along_worst_axis_1e-16_ohm_m2": null}, "ground_state": {"method": "r²SCAN+rVV10", "program": "dft", "energy_above_hull_meV_per_atom": 2, "magnetic_order": "none"}, "notes_on_the_results": {"notes": ["The plasma frequency is 2.24 eV along c, 0.30 along b and 0.30 along a, with a root mean square of 1.31. On their own k-mesh, these sums have 0.16 states per eV and atom at the Fermi level.", "The resistivity times λ is 38.2 × 10⁻¹⁶ Ω m² along c, 1400 along b and 1500 along a, with a harmonic mean of 109. A product of over 999 isn't given as a value, since it is only rough, and the k-mesh's noise can make it far too low.", "Its free electrons move almost only along one direction. Such a metal often opens a gap by a Peierls distortion, which needs a larger cell or less symmetry than the relaxation allows."]}, "run_times": {"this_property": ["r²SCAN+rVV10 single point with band energies, 17 runs (22 atoms, 90 k-points): from 17 s (bands at 28 k-points) to 4.3 min (bands at 1,707 k-points) on 16 vCPUs, summing to 31 min.", "BoltzTraP2, band interpolation and Boltzmann transport, 6 runs (22 atoms, 6 bands): from 2 s (28 irreducible k-points) to 36 s (2,601 irreducible k-points) on 4 vCPUs (AMD EPYC), summing to 51 s.", "BoltzTraP2, band interpolation and Boltzmann transport (22 atoms, 6 bands, 6,830 irreducible k-points): 2.3 min on 32 vCPUs (Intel Xeon).", "Together these used 9.7 vCPU-hours."]}}